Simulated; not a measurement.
{"material": "perovskite BaTiO₃ with 6 Sn for Ti in 8 formula units, with its cations in a quasi-random order, stress-free", "wanted": "its energy against competing phases", "series": ["perovskite BaTiO₃ with 6 M for Ti in 8 formula units, with its cations in a quasi-random order, stress-free: M changes", "perovskite ATiO₃ with 6 Sn for Ti in 8 formula units, with its cations in a quasi-random order, stress-free: A changes", "perovskite BaTiO₃ with n times 1 Sn for Ti, with its cations in a quasi-random order, stress-free: the share changes", "perovskite BaMO₃ with 6 Sn for M in 8 formula units, with its cations in a quasi-random order, stress-free: M changes"], "method": "Plane-wave PAW DFT in VASP 6.6.1 (a patched build, r10), at 0 K and without spin, in a neutral periodic cell, Ba₈Ti₂Sn₆O₂₄. It has a cutoff of 600 eV, mostly the GW potentials, a correction for Pulay stress, and 8 k-points, moved a quarter of a step off Γ. Its cations' order is the one in that cell whose pair correlations are nearest to a random alloy's. The learned potential PET-MAD searched for distortions from 34 shaken starts, and PBEsol relaxed its lowest minimum. As the cell repeats, its remaining Ti atoms form endless rows of sites under 4 Å apart. Each functional relaxed the atoms and the lattice itself, and went on downhill wherever a vibration at Γ was unstable, alone or with a strain, whose stiffness was taken from the learned potential. So only distortions with this cell's period were tried. Each other phase has its own search and relaxations, in a cell and on a k-mesh of its own. HSE06's energies are for the r²SCAN+rVV10 structures, as PBEsol's on a fine k-mesh plus the hybrid's change from it on a coarse one.", "definitions": "A formula unit is that of the undoped host, BaTiO₃, with its share of any added or missing atoms. Energies have no zero-point or thermal part, and no surfaces. A cell's framework is the bonds of the cations on Ti's sites, up to 1.3 times each one's mean length. The cell counts as its phase while it keeps most of the ideal framework's bonds, gains few others, and keeps roughly its shape, so it may be tilted, distorted, or rebuilt around a dopant. Coordinations are Hoppe's effective ones. Other compounds of these elements, which weren't tried, may lie lower.", "known_errors": ["These energies have no check against measurements for such oxides.", "In four cases, finer k-meshes moved these energies by up to 1.5 meV per formula unit (6% of that difference), and HSE06's by up to 4 meV (1% of that one).", "A doped cell is one arrangement, and not an average over them. So the arrangement, and the cell's shape, can decide the sign of a change, and of a trend with the share.", "The learned potential slightly favours polar forms. Of the first 135 cells that were searched again from another seed, two ended lower, by 1 and 4 meV per formula unit. "], "a_formula_unit_could_split_into": {"perovskite BaTiO₃": 0.25, "perovskite BaSnO₃": 0.75}, "its energy over the compounds into which it could split, in meV per formula unit": {"r²SCAN+rVV10": -3.2, "PBEsol": -2.7, "LDA": -1.8, "HSE06": -0.5, "methods_agree_on_the_sign": "too close to tell"}, "each_phase_in_r²SCAN+rVV10": {"perovskite": {"space_group": "P4mm", "a_b_c_A": [4.081, 4.081, 4.119], "volume_per_formula_unit_A3": 68.59, "mean_bond_A_and_coordination": {"Ba": [2.894, 12.0], "Sn": [2.058, 6.0], "Ti": [1.954, 5.2]}, "framework's_bonds": {"ideal": 48, "lost": 0, "new": 0}, "largest_shift_from_an_ideal_site_A": 0.15, "HSE06_gap_eV": 3.57}, "perovskite BaTiO₃": {"space_group": "R3m", "a_b_c_A": [4.005, 4.005, 4.007], "volume_per_formula_unit_A3": 64.27, "mean_bond_A_and_coordination": {"Ba": [2.829, 11.9], "Ti": [1.952, 5.1]}, "framework's_bonds": {"ideal": 24, "lost": 0, "new": 0}, "largest_shift_from_an_ideal_site_A": 0.19, "HSE06_gap_eV": 3.87}, "perovskite BaSnO₃": {"space_group": "Pm-3m", "a_b_c_A": [4.121, 4.121, 4.121], "volume_per_formula_unit_A3": 69.98, "mean_bond_A_and_coordination": {"Ba": [2.914, 12.0], "Sn": [2.06, 6.0]}, "framework's_bonds": {"ideal": 24, "lost": 0, "new": 0}, "largest_shift_from_an_ideal_site_A": 0.0, "HSE06_gap_eV": 2.63}}, "run_times": ["a search with the learned potential PET-MAD, 3 runs (20 to 40 atoms): 73 to 147 s each on 16 vCPUs (AMD EPYC).", "PBEsol relaxation in VASP, 2 runs (40 atoms): 468 to 482 s each on 32 vCPUs (AMD EPYC, Intel Xeon).", "PBEsol forces on displaced atoms in VASP, 2 runs (40 atoms): 1,786 to 2,281 s each on 32 vCPUs (AMD EPYC, Intel Xeon).", "r²SCAN+rVV10 relaxation in VASP (40 atoms): 2,010 s on 32 vCPUs (AMD EPYC).", "PBEsol permittivity and Born charges by perturbation theory in VASP, 2 runs (40 atoms): 3,024 to 3,651 s each on 32 vCPUs (AMD EPYC, Intel Xeon).", "r²SCAN+rVV10 forces on displaced atoms in VASP, 5 runs (40 atoms): 1,135 to 1,664 s each on 32 vCPUs (AMD EPYC, Intel Xeon).", "r²SCAN+rVV10 relaxation under constant forces in VASP (40 atoms): 1,278 s on 32 vCPUs (AMD EPYC).", "r²SCAN+rVV10 levels on a fine mesh in VASP (40 atoms): 826 s on 32 vCPUs (AMD EPYC).", "PBEsol relaxation under constant forces in VASP (40 atoms): 454 s on 32 vCPUs (AMD EPYC).", "PBEsol levels on a fine mesh in VASP, 2 runs (40 atoms): 449 to 603 s each on 32 vCPUs (AMD EPYC, Intel Xeon).", "LDA relaxation in VASP (40 atoms): 575 s on 32 vCPUs (AMD EPYC).", "LDA forces on displaced atoms in VASP (40 atoms): 890 s on 32 vCPUs (AMD EPYC).", "LDA permittivity and Born charges by perturbation theory in VASP (40 atoms): 2,213 s on 32 vCPUs (AMD EPYC).", "LDA relaxation under constant forces in VASP (40 atoms): 248 s on 32 vCPUs (AMD EPYC).", "LDA levels on a fine mesh in VASP (40 atoms): 766 s on 32 vCPUs (Intel Xeon).", "HSE06 single point in VASP, 3 runs (20 to 40 atoms): 410 to 1,262 s each on 32 vCPUs (AMD EPYC).", "dielectric-dependent hybrid single point in VASP (40 atoms): 793 s on 32 vCPUs (Intel Xeon).", "PBEsol relaxation in VASP, 7 runs (20 atoms): 140 to 409 s each on 16 vCPUs (AMD EPYC, Intel Xeon).", "PBEsol forces on displaced atoms in VASP, 4 runs (20 atoms): 578 to 845 s each on 16 vCPUs (AMD EPYC).", "r²SCAN+rVV10 relaxation in VASP, 2 runs (20 atoms): 628 to 1,662 s each on 16 vCPUs (AMD EPYC).", "PBEsol permittivity and Born charges by perturbation theory in VASP, 2 runs (20 atoms): 1,086 to 1,120 s each on 16 vCPUs (AMD EPYC, Intel Xeon).", "r²SCAN+rVV10 forces on displaced atoms in VASP, 4 runs (20 atoms): 716 to 1,218 s each on 16 vCPUs (AMD EPYC).", "LDA relaxation in VASP, 2 runs (20 atoms): 174 to 349 s each on 16 vCPUs (AMD EPYC, Intel Xeon).", "LDA forces on displaced atoms in VASP, 2 runs (20 atoms): 438 to 547 s each on 16 vCPUs (AMD EPYC).", "PBEsol levels on a fine mesh in VASP, 2 runs (20 atoms): 127 to 291 s each on 16 vCPUs (AMD EPYC, Intel Xeon)."]}